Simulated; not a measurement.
{"series": "Paramagnetic pairs with F on a site of O in α-Al₂O₃, at the charge +1", "what_changes": "its partner (a small v is a vacancy)", "about": "These values are gathered from the members' own records, and the series may have further members that aren't given here. A pair of members is compared in the methods that have both. The methods disagree on it if two put it in opposite orders, each by more than any stated margin, and it's otherwise too close to tell if one is within that margin. Signs are counted likewise. A percentage is null where the mean size is within the margin. Agreement between methods doesn't show that they're right.", "quantities": [{"quantity": "the principal hyperfine coupling of ²⁷Al, for the shell and along the axis where it's largest in HSE06, in MHz", "methods_and_checks": ["These are calculated by DFT in VASP, in HSE06, a dielectric-dependent PBE0, r²SCAN and PBEsol, all at HSE06's static structure, with no spin–orbit coupling. Even in the hybrids, a small isotropic part can be off by tens of per cent or more for that reason, as each record's tests on radicals show. Each cell has one k-point. For the same spin density a coupling goes as 1/S. Against measured couplings, HSE06's median error in size was 7% for nuclei other than transition-metal guests' own, which passed our check, and 39% for those, which missed it: d³ and d⁵ ions were too small, and the d⁷ and d⁸ ions of Co, Ni and Cu too large."], "members": [{"member": "C_Al, S = 1/2", "HSE06": 21.2, "DD-PBE0": 19.6, "r²SCAN": 22.6, "PBEsol": 29.1}, {"member": "C_O, S = 1", "note": "another state is close", "HSE06": 59.0, "DD-PBE0": 59.5, "r²SCAN": 56.5, "PBEsol": 59.9}, {"member": "Ca_Al, S = 1/2", "HSE06": -24.2, "DD-PBE0": -26.8, "r²SCAN": -18.9, "PBEsol": -15.2}, {"member": "Cl_O, S = 1/2", "note": "never the lowest charge", "HSE06": 693.0, "DD-PBE0": 697.0, "r²SCAN": 680.0, "PBEsol": 655.0}, {"member": "F_O, S = 1/2", "note": "never the lowest charge", "HSE06": 659.0, "DD-PBE0": 659.0, "r²SCAN": 656.0, "PBEsol": 636.0}, {"member": "Ge_Al, S = 1/2", "note": "never the lowest charge", "HSE06": 9.59, "DD-PBE0": 9.13, "r²SCAN": 9.5, "PBEsol": 11.3}, {"member": "H_i, S = 1/2", "note": "never the lowest charge", "HSE06": -24.8, "DD-PBE0": -26.4, "r²SCAN": -25.2, "PBEsol": -9.56}, {"member": "Hf_Al, S = 1/2", "HSE06": 179.0, "DD-PBE0": 166.0, "r²SCAN": 201.0, "PBEsol": 230.0}, {"member": "Mg_Al, S = 1/2", "HSE06": -23.2, "DD-PBE0": -24.2, "r²SCAN": -18.9, "PBEsol": -13.8}, {"member": "N_O, S = 1/2", "HSE06": -30.0, "DD-PBE0": -30.9, "r²SCAN": -31.8, "PBEsol": -27.8}, {"member": "Zn_Al, S = 1/2", "HSE06": -22.6, "DD-PBE0": -23.5, "r²SCAN": -18.6, "PBEsol": -14.7}, {"member": "Zr_Al, S = 1/2", "note": "a small coupling of Zr is rough; the PAW file's error in its metal's a is large", "HSE06": 21.2, "DD-PBE0": 20.2, "r²SCAN": 22.4, "PBEsol": 26.9}], "agreement": {"margin": 1.0, "all methods": {"on_each_member's_sign": {"agree": 12, "disagree": 0}, "on_each_pair's_order": {"agree": 59, "disagree": 3, "too_close_to_tell": 4}}, "DD-PBE0 against HSE06": {"on_each_member's_sign": {"agree": 12, "disagree": 0}, "on_each_pair's_order": {"agree": 62, "disagree": 0, "too_close_to_tell": 4}, "mean_difference": -1.55, "mean_absolute_difference_as_percent_of_the_mean_size": 1.6, "mean_absolute_difference_in_changes_between_members_as_percent_of_their_mean_size": 1.4}, "r²SCAN against HSE06": {"on_each_member's_sign": {"agree": 12, "disagree": 0}, "on_each_pair's_order": {"agree": 61, "disagree": 0, "too_close_to_tell": 5}, "mean_difference": 1.45, "mean_absolute_difference_as_percent_of_the_mean_size": 3.3, "mean_absolute_difference_in_changes_between_members_as_percent_of_their_mean_size": 3.4}, "PBEsol against HSE06": {"on_each_member's_sign": {"agree": 12, "disagree": 0}, "on_each_pair's_order": {"agree": 59, "disagree": 2, "too_close_to_tell": 5}, "mean_difference": 4.16, "mean_absolute_difference_as_percent_of_the_mean_size": 9.7, "mean_absolute_difference_in_changes_between_members_as_percent_of_their_mean_size": 8.9}}}, {"quantity": "the principal hyperfine coupling of ¹⁷O, for the shell and along the axis where it's largest in HSE06, in MHz", "methods_and_checks": ["These are calculated by DFT in VASP, in HSE06, a dielectric-dependent PBE0, r²SCAN and PBEsol, all at HSE06's static structure, with no spin–orbit coupling. Even in the hybrids, a small isotropic part can be off by tens of per cent or more for that reason, as each record's tests on radicals show. Each cell has one k-point. For the same spin density a coupling goes as 1/S. Against measured couplings, HSE06's median error in size was 7% for nuclei other than transition-metal guests' own, which passed our check, and 39% for those, which missed it: d³ and d⁵ ions were too small, and the d⁷ and d⁸ ions of Co, Ni and Cu too large."], "members": [{"member": "C_Al, S = 1/2", "HSE06": -43.4, "DD-PBE0": -44.0, "r²SCAN": -50.5, "PBEsol": -38.9}, {"member": "C_O, S = 1", "note": "another state is close", "HSE06": -30.5, "DD-PBE0": -31.0, "r²SCAN": -32.4, "PBEsol": -28.4}, {"member": "Ca_Al, S = 1/2", "HSE06": -221.0, "DD-PBE0": -233.0, "r²SCAN": -223.0, "PBEsol": -160.0}, {"member": "Cl_O, S = 1/2", "note": "never the lowest charge", "HSE06": -164.0, "DD-PBE0": -166.0, "r²SCAN": -167.0, "PBEsol": -154.0}, {"member": "F_O, S = 1/2", "note": "never the lowest charge", "HSE06": -194.0, "DD-PBE0": -196.0, "r²SCAN": -197.0, "PBEsol": -185.0}, {"member": "Ge_Al, S = 1/2", "note": "never the lowest charge", "HSE06": -145.0, "DD-PBE0": -148.0, "r²SCAN": -148.0, "PBEsol": -136.0}, {"member": "H_i, S = 1/2", "note": "never the lowest charge", "HSE06": -78.0, "DD-PBE0": -79.3, "r²SCAN": -82.3, "PBEsol": -75.1}, {"member": "Hf_Al, S = 1/2", "HSE06": -40.6, "DD-PBE0": -39.5, "r²SCAN": -51.3, "PBEsol": -43.0}, {"member": "Mg_Al, S = 1/2", "HSE06": -269.0, "DD-PBE0": -293.0, "r²SCAN": -252.0, "PBEsol": -159.0}, {"member": "N_O, S = 1/2", "HSE06": -27.5, "DD-PBE0": -27.6, "r²SCAN": -30.7, "PBEsol": -27.3}, {"member": "Zn_Al, S = 1/2", "HSE06": -271.0, "DD-PBE0": -295.0, "r²SCAN": -252.0, "PBEsol": -163.0}, {"member": "Zr_Al, S = 1/2", "note": "a small coupling of Zr is rough; the PAW file's error in its metal's a is large", "HSE06": -14.6, "DD-PBE0": -13.8, "r²SCAN": -17.0, "PBEsol": -19.4}], "agreement": {"margin": 1.0, "all methods": {"on_each_member's_sign": {"agree": 12, "disagree": 0}, "on_each_pair's_order": {"agree": 60, "disagree": 4, "too_close_to_tell": 2}}, "DD-PBE0 against HSE06": {"on_each_member's_sign": {"agree": 12, "disagree": 0}, "on_each_pair's_order": {"agree": 66, "disagree": 0}, "mean_difference": -5.63, "mean_absolute_difference_as_percent_of_the_mean_size": 4.8, "mean_absolute_difference_in_changes_between_members_as_percent_of_their_mean_size": 8.0}, "r²SCAN against HSE06": {"on_each_member's_sign": {"agree": 12, "disagree": 0}, "on_each_pair's_order": {"agree": 64, "disagree": 0, "too_close_to_tell": 2}, "mean_difference": -0.383, "mean_absolute_difference_as_percent_of_the_mean_size": 5.1, "mean_absolute_difference_in_changes_between_members_as_percent_of_their_mean_size": 7.6}, "PBEsol against HSE06": {"on_each_member's_sign": {"agree": 12, "disagree": 0}, "on_each_pair's_order": {"agree": 61, "disagree": 4, "too_close_to_tell": 1}, "mean_difference": 25.8, "mean_absolute_difference_as_percent_of_the_mean_size": 21.6, "mean_absolute_difference_in_changes_between_members_as_percent_of_their_mean_size": 36.5}}}]}